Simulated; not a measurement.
{"material": "amorphous Si₇₇Mg₂₃ oxynitride with 14% N", "family": "silicate, aluminate and oxynitride glasses", "design": {"Al": 0, "Mg": 23, "Sr": 0, "La": 0, "Y": 0, "Sc": 0, "Ta": 0, "Ti": 0, "nitrogen": 14}, "nominal_atomic_percent": {"Si": 29.01, "Mg": 8.66, "O": 53.6, "N": 8.72}, "method": "One small cell of this glass, which a learned potential quenched from the melt. r²SCAN in the DFT code relaxed the atoms without spin, in a cell whose volume the potential had set, and HSE06 was run on the result. A gap lies between a cell's highest filled and lowest empty levels at Γ, so tail and defect states count. The formation energy is from the elements' crystals and O₂ and N₂ molecules, with no correction. The quench is many orders of magnitude faster than any real melt's, and the glass has no hydrogen or pores, so a deposited film may be denser or lighter. This composition may crystallise, unmix or lose nitrogen when it is really melted.", "check_against_measurements": "None of these values has been checked against measurements.", "atoms_in_the_cell": {"Mg": 7, "N": 6, "O": 42, "Si": 22}, "shows_crystalline_order": false, "formation_energy_ev_per_atom": -2.63, "r2scan_gap_ev": 3.237, "hse06_gap_ev": 4.145, "relaxation": {"converged": true, "steps": 6, "energy_change_ev": -0.114, "largest_force_left_ev_per_angstrom": 0.06}, "structure_from_the_learned_potential": {"cubic_cell_side_angstrom": 10.047, "positions_angstrom": {"Mg": [[9.752, 4.704, 5.381], [7.516, 6.495, 6.541], [6.689, 8.711, 8.916], [6.922, 5.365, 3.898], [4.557, 4.995, 0.912], [1.961, 3.559, 0.842], [7.333, 5.798, 9.73]], "N": [[2.734, 6.725, 7.888], [6.093, 9.872, 7.337], [1.243, 1.324, 8.059], [4.755, 9.362, 4.804], [0.664, 8.62, 7.536], [8.668, 0.461, 8.213]], "O": [[3.5, 7.331, 1.407], [0.379, 6.26, 8.965], [3.055, 1.471, 0.222], [7.657, 3.287, 2.439], [9.346, 0.528, 3.251], [7.105, 9.552, 3.47], [8.189, 9.696, 0.939], [9.237, 5.236, 3.404], [2.897, 5.822, 3.633], [7.414, 5.041, 7.968], [8.177, 7.55, 8.216], [5.57, 7.887, 2.597], [7.665, 4.498, 5.557], [5.017, 9.495, 0.406], [4.176, 1.536, 6.398], [1.042, 6.701, 2.065], [1.542, 4.007, 8.483], [9.015, 7.939, 2.842], [5.843, 7.16, 0.013], [6.274, 4.233, 0.356], [9.519, 2.849, 4.257], [5.618, 1.867, 1.187], [9.553, 6.372, 6.392], [8.028, 2.138, 0.15], [9.479, 3.371, 7.035], [5.301, 5.058, 2.981], [3.861, 3.488, 4.675], [3.408, 3.671, 2.092], [3.836, 0.325, 2.427], [6.972, 2.501, 7.438], [2.773, 5.179, 0.094], [8.559, 6.038, 1.09], [1.807, 3.02, 6.058], [2.577, 1.014, 4.493], [2.341, 9.187, 9.402], [2.439, 8.478, 3.534], [6.672, 7.199, 4.871], [7.822, 1.111, 5.539], [0.16, 0.629, 5.788], [0.392, 0.741, 0.349], [0.282, 3.424, 1.703], [3.375, 9.211, 7.061]], "Si": [[4.659, 9.986, 6.452], [9.757, 7.203, 7.793], [3.375, 9.787, 3.853], [9.5, 6.509, 2.233], [8.858, 0.775, 9.939], [7.812, 3.805, 7.056], [8.429, 9.412, 2.57], [4.392, 0.853, 1.041], [1.936, 5.642, 8.836], [4.973, 7.98, 1.108], [3.853, 4.477, 3.4], [9.236, 3.613, 2.787], [6.033, 8.47, 4.053], [2.482, 7.087, 2.681], [9.203, 1.265, 4.696], [7.331, 0.936, 7.117], [3.116, 2.256, 5.411], [6.871, 2.908, 1.012], [2.356, 8.323, 7.958], [0.994, 2.908, 7.462], [0.131, 0.166, 7.351], [1.796, 0.644, 9.541]]}}, "structure_relaxed_by_dft": {"cubic_cell_side_angstrom": 10.047, "positions_angstrom": {"Mg": [[9.711, 4.74, 5.378], [7.523, 6.508, 6.546], [6.654, 8.682, 8.905], [6.911, 5.375, 3.933], [4.519, 4.978, 0.877], [1.977, 3.497, 0.936], [7.344, 5.813, 9.735]], "N": [[2.814, 6.72, 8.001], [6.09, 9.88, 7.339], [1.264, 1.327, 8.03], [4.756, 9.382, 4.815], [0.677, 8.602, 7.56], [8.68, 0.468, 8.197]], "O": [[3.488, 7.305, 1.376], [0.368, 6.229, 8.945], [3.05, 1.5, 0.224], [7.646, 3.286, 2.418], [9.336, 0.526, 3.26], [7.086, 9.56, 3.458], [8.216, 9.714, 0.939], [9.202, 5.237, 3.41], [2.918, 5.798, 3.596], [7.436, 5.055, 7.979], [8.166, 7.561, 8.225], [5.516, 7.901, 2.614], [7.645, 4.507, 5.573], [5.002, 9.485, 0.379], [4.157, 1.543, 6.406], [1.032, 6.697, 2.098], [1.601, 4.027, 8.391], [8.99, 7.938, 2.847], [5.847, 7.158, 0.045], [6.262, 4.236, 0.342], [9.492, 2.85, 4.259], [5.636, 1.85, 1.154], [9.534, 6.388, 6.393], [8.046, 2.161, 0.139], [9.482, 3.391, 7.023], [5.324, 5.061, 2.974], [3.889, 3.49, 4.684], [3.468, 3.624, 2.1], [3.856, 0.318, 2.414], [6.971, 2.507, 7.463], [2.682, 5.129, 0.166], [8.577, 6.027, 1.082], [1.784, 3.009, 5.993], [2.594, 1.014, 4.464], [2.364, 9.21, 9.418], [2.469, 8.466, 3.53], [6.669, 7.218, 4.869], [7.809, 1.115, 5.541], [0.161, 0.623, 5.777], [0.403, 0.78, 0.33], [0.272, 3.417, 1.728], [3.381, 9.209, 7.077]], "Si": [[4.645, 9.997, 6.464], [9.739, 7.193, 7.804], [3.389, 9.781, 3.841], [9.489, 6.513, 2.238], [8.869, 0.793, 9.922], [7.807, 3.82, 7.066], [8.417, 9.418, 2.572], [4.392, 0.847, 1.023], [1.935, 5.634, 8.868], [4.949, 7.978, 1.11], [3.893, 4.464, 3.391], [9.209, 3.61, 2.789], [6.019, 8.479, 4.056], [2.493, 7.074, 2.673], [9.189, 1.265, 4.702], [7.327, 0.946, 7.125], [3.119, 2.256, 5.391], [6.867, 2.916, 0.989], [2.388, 8.295, 7.985], [1.005, 2.917, 7.425], [0.156, 0.145, 7.34], [1.811, 0.662, 9.523]]}}, "run_times": ["a learned potential's quench at 7 K/ps in LAMMPS, 4 melts to a run, 4 runs (396 to 403 atoms): 2,985 to 4,294 s each on 4 vCPUs (AMD EPYC, Intel Xeon).", "a learned potential's quench of 6 small cells in LAMMPS (77 atoms): 279 s on 4 vCPUs (AMD EPYC).", "r²SCAN relaxation, 6 runs (77 to 82 atoms): 28 to 78 s each on 16 vCPUs (AMD EPYC, Intel Xeon).", "r²SCAN single point, 6 runs (77 to 82 atoms): 6 to 16 s each on 16 vCPUs (AMD EPYC, Intel Xeon).", "HSE06 single point, 6 runs (77 to 82 atoms): 13 to 51 s each on 16 vCPUs (AMD EPYC, Intel Xeon)."]}